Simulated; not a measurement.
{"formula": "Gd2IrO6", "space_group": "P2_12_12_1", "property": "Bader charges", "method": {"name": "r²SCAN, with Bader's analysis of the density", "program": "our DFT code", "known_error": "In our tests on over 100 crystals, our DFT code's and VASP's mean charges of an element differed by 0.01 e in the median, and by about 0.3 e at most, in perchlorates, where our DFT code's match a calculation with all the electrons."}, "notes": ["Sites are numbered by element in the order of the structure's list, and are given only where an element's atoms differ by 0.05 e or more.", "A Bader charge is not an oxidation state: in a salt it's usually smaller, and in an alloy it also counts how the atoms share the space.", "Our own script averages the atoms' charges, and gives any maximum of the density on a bond between two like atoms of a non-metal or metalloid to those atoms.", "The values leave out spin–orbit coupling.", "The remaining notes are on the crystal's structure and ground state.", "With spin–orbit coupling a gap in r²SCAN is usually too narrow, so it needn't be nearer the real one than the gap without.", "The magnetic orders were compared without spin–orbit coupling, which is strong on Ir, and can change which is lowest.", "r²SCAN can choose the wrong magnetic order, or give one to a crystal that really has none."], "caution": "The crystal's structure or ground state is in some doubt; see the notes after the results.", "values": {"mean_charges_e": {"Gd": 2.22, "Ir": 2.28, "O": -1.12}, "charges_of_unlike_sites_e": {"O1": -1.13, "O2": -1.05, "O3": -1.12, "O4": -1.06, "O5": -1.17, "O6": -1.19}, "mean_basin_volumes_Å3": {"Gd": 14.6, "Ir": 10.6, "O": 13.5}}, "structure": {"cell": {"a": 5.303, "b": 9.189, "c": 9.9}, "sites": [["Gd", "4a", 0.0232, 0.1022, 0.4652], ["Gd", "4a", 0.0379, 0.2183, 0.8689], ["Ir", "4a", 0.0447, 0.4962, 0.3534], ["O", "4a", 0.0703, 0.8477, 0.0232], ["O", "4a", 0.1597, 0.941, 0.2928], ["O", "4a", 0.1763, 0.6338, 0.8185], ["O", "4a", 0.1846, 0.6404, 0.2374], ["O", "4a", 0.2303, 0.1122, 0.0705], ["O", "4a", 0.2499, 0.589, 0.4956]], "relaxed_in": "r²SCAN", "starting_structure": "a guess, made by putting other elements into another crystal's structure, and relaxing or resizing it with learned potentials"}, "ground_state": {"method": "r²SCAN", "program": "our DFT code", "energy_above_hull_meV_per_atom": 0, "magnetic_order": "antiferromagnetic"}, "notes_on_the_results": {"notes": ["The remaining notes are on the crystal's structure and ground state.", "The ground state's band edges weren't searched for again with spin–orbit coupling, so its gap with that may be too wide.", "Without a U, the gap in r²SCAN of a compound with moments on an open d shell can be several times too narrow."]}, "run_times": {"this_property": ["Our DFT code, r²SCAN single point with Bader charges (72 atoms, 48 k-points, spin-polarised): 12 min on 16 vCPUs (AMD EPYC)."]}}